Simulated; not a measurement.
{"series": "Adsorption of the compounds MCl4 on graphite(0001), beyond DFT", "what_changes": "the central atom M", "about": "These values are gathered from the members' own records, and the series may have further members that aren't given here. A pair of members is compared in the methods that have both. The methods disagree on it if two put it in opposite orders, each by more than any stated margin, and it's otherwise too close to tell if one is within that margin. Signs are counted likewise. A percentage is null where the mean size is within the margin. Agreement between methods doesn't show that they're right.", "quantities": [{"quantity": "adsorption energy, in eV", "methods_and_checks": ["Plane-wave PAW DFT, with one adsorbate in a periodic slab's cell. A learned potential proposed the poses, r²SCAN+rVV10 relaxed the best, and the other functionals took its lowest structure, which they relaxed again on metals and left as it was elsewhere, so another form may be lower in them. Each value is for the lowest structure found in which the adsorbate stays whole, counted from the clean slab and the free adsorbate, and is negative for binding. A member that reacted in every start, or in effect in its lowest structure, is missing. Reactions weren't searched for and no barrier was calculated, so a member with no remark on a lower product may be only metastable too. Members can also differ in their cell, as each one's coverage shows, and unlike surfaces in their slab's thickness and in how fully they're ended. The methods beyond DFT are single points on r²SCAN+rVV10's structures. The RPA takes the whole slab and PBEsol's orbitals, and rSE adds renormalised single excitations. A CCSD(T)-corrected value is RPA+rSE's on the slab, or failing that r²SCAN+rVV10's, plus CCSD(T)'s difference from it on a capped cluster."], "members": [{"member": "SiCl4", "note": "0.8 per nm²; no bond to the surface; in r²SCAN+rVV10 its class is unchecked against measurements; in RPA its class is unchecked against measurements", "RPA": -0.38, "r²SCAN+rVV10": -0.43, "rev-vdW-DF2": -0.4, "RPBE-D3": -0.39}, {"member": "TiCl4", "note": "0.8 per nm²; no bond to the surface; in r²SCAN+rVV10 its class is unchecked against measurements; in RPA its class is unchecked against measurements", "RPA": -0.46, "r²SCAN+rVV10": -0.46, "rev-vdW-DF2": -0.43, "RPBE-D3": -0.46}, {"member": "HfCl4", "note": "0.8 per nm²; no bond to the surface; in r²SCAN+rVV10 its class is unchecked against measurements; in RPA its class is unchecked against measurements", "RPA": -0.44, "r²SCAN+rVV10": -0.48, "rev-vdW-DF2": -0.44, "RPBE-D3": -0.45}], "agreement": {"margin": 0.05, "all methods": {"on_each_member's_sign": {"agree": 3, "disagree": 0}, "on_each_pair's_order": {"agree": 0, "disagree": 0, "too_close_to_tell": 3}}, "r²SCAN+rVV10 against RPA": {"on_each_member's_sign": {"agree": 3, "disagree": 0}, "on_each_pair's_order": {"agree": 0, "disagree": 0, "too_close_to_tell": 3}, "mean_difference": -0.03, "mean_absolute_difference_as_percent_of_the_mean_size": 7.0, "mean_absolute_difference_in_changes_between_members_as_percent_of_their_mean_size": 62.5}, "rev-vdW-DF2 against RPA": {"on_each_member's_sign": {"agree": 3, "disagree": 0}, "on_each_pair's_order": {"agree": 0, "disagree": 0, "too_close_to_tell": 3}, "mean_difference": 0.00333, "mean_absolute_difference_as_percent_of_the_mean_size": 3.9, "mean_absolute_difference_in_changes_between_members_as_percent_of_their_mean_size": 62.5}, "RPBE-D3 against RPA": {"on_each_member's_sign": {"agree": 3, "disagree": 0}, "on_each_pair's_order": {"agree": 2, "disagree": 0, "too_close_to_tell": 1}, "mean_difference": -0.00667, "mean_absolute_difference_as_percent_of_the_mean_size": 1.6, "mean_absolute_difference_in_changes_between_members_as_percent_of_their_mean_size": 12.5}}}]}